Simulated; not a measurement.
{"title": "Electromigration barriers: the Ni vacancy in Al3Ni", "crystal": {"formula": "Al3Ni", "structure": "space group Pnma", "space group": "Pnma (62)", "r²SCAN conventional cell's edges in Å, and its angles": [6.584, 7.307, 4.767, 90.0, 90.0, 90.0]}, "method": "Plane-wave PAW DFT in our DFT code, in a periodic cell of 128 sites, at the perfect crystal's lattice at 0 K, with no spin–orbit coupling or zero-point energy. The learned potential PET-MAD proposed the starting structures, and gives none of the values. Structures and vibrations are r²SCAN's, without spin, with 0.25 eV of Gaussian smearing and k-points about 0.24 Å⁻¹ apart. Energies are single points on an interpolated mesh that is three times as fine, extrapolated from 0.15 eV of smearing to none, each with a search for lower electronic and magnetic states at 0.33 Å⁻¹. PBEsol and RPBE take those structures, scaled to their own volumes of the crystal. The smooth cutoff's middle is 480 eV in r²SCAN and 360 eV in the others. Each energy is corrected to zero pressure, by r²SCAN's stress and bulk modulus. The vibrations of the saddle of hop 2, the saddle of hop 6, the saddle of hop 7 and the saddle of hop 9 were run separately, in 55 minutes on an H100, and aren't among its listed runs.", "lab_check": "This method missed its lab check. The main method differed from the measured values of 12 energies of vacancies' formation and migration by 12% on average; 5 elements' activation energies of self-diffusion by 3% on average; 5 elements' diffusion coefficients at high temperatures by a factor of 6.9 on average (all too low); 7 tracers' activation energies in compounds by 27% on average (5 too high); and 4 tracers' diffusion coefficients in compounds by a factor of 110 on average (all too low). Those are in Al, Co, Cu, Mo, MoSi2, Ni2Si, Ni3Al, NiAl, TiAl and W, and we found no firm value for Ru, Rh or Ir. Only the compounds' tracers were outside our limits. Compounds were taken as exactly stoichiometric, though a slight excess of one element can move their energies by more than these misses.", "our_tests": "In r²SCAN, in five or six crystals of high symmetry, cells of over twice the size moved 24 single defects' formation energies by 2% on average (0.13 eV at most), and 10 vacancies' barriers by 2% (0.08 eV). One of those cells' 9 searches for an interstitial missed its lowest form, by 0.2 eV. Denser k-points moved such energies by under 1% on average, and prefactors by up to threefold. A second search, on another potential, repeated 20 of 20 defects' barriers, and VASP's single points differed on 13 by under 1% on average (0.04 eV at most). A search can still miss a lower form or route. ", "about": "As this defect travels it carries 1 Ni atom the other way. A migration barrier is the highest saddle of the lowest route found on which the defect advances without end, over the lowest form that has the same atoms, which needn't lie on that route. How much it carries depends on its number too, so the activation energy adds its formation energy, with atoms taken from or given to the bulk. That is an effective energy at 300 °C, with the chemical potentials that the bulk's single defects set at the exact composition. Rates are from classical harmonic transition-state theory, with the forms in equilibrium with each other, and are poor for barriers under about 0.15 eV. All methods use r²SCAN's vibrations of all the free atoms, in which any mode under 1.0 THz counts as that, but for a saddle's unstable one. Diffusion is that of a walk on the listed hops. A hop with no prefactor of its own takes that of r²SCAN's limiting one, and a form with no vibrations of its own takes the entropy of r²SCAN's lowest. The walk's count of parallel paths can be threefold off. The temperatures stand for a working chip, an accelerated test and the hottest step in making its wiring, at zero pressure. The current's force isn't calculated here. Lengths are in Å, volumes in Å³, charges in e and moments in μB. Bader charges are rough, and are left out where the program found their basins unstable.", "search": {"about": "The potential tried hops of near atoms of either element into an empty site, and of two in a chain where one alone fell back. The defect had to stay within about 5 Å across, with at most three further misplaced atoms or empty sites. It sought no saddle over 7 eV. r²SCAN screened the likely hops by single points, and refined the lowest routes by climbing-image elastic bands.", "on the potential": {"forms": 84, "elastic bands": 370}, "in r²SCAN": {"single points": 47, "relaxations": 8, "elastic bands": 10}}, "effective formation energy of its lowest form, eV": {"r²SCAN": 1.12, "PBEsol": 1.05, "RPBE": 0.97, "spread": "0.15 eV, or 14% of their mean size"}, "supercell": [[-13.1669, 0.0, 0.0], [-6.5835, -7.3073, -9.5349], [6.5835, -7.3073, 9.5349]], "perfect crystal, in r²SCAN": {"Al": {"mean Bader charge": 1.48, "mean Bader volume": 8.9}, "Ni": {"mean Bader charge": -4.43, "mean Bader volume": 30.5}}, "forms, with energies over each method's lowest": [{"form": 1, "energy, eV": {"r²SCAN": 0.0, "PBEsol": 0.0, "RPBE": 0.0}, "in r²SCAN": {"parts": [{"part": "Ni vacancy", "neighbours": {"Al": "1 at 2.33, 2 at 2.36, 3 at 2.40, 2 at 2.42, 1 at 2.78"}, "neighbours in the perfect cell": {"Al": "5 at 2.43, 3 at 2.46, 1 at 2.68"}}], "structure": {"elements, in order": "Al96Ni31", "positions": [[-13.1068, -5.4806, -0.4032], [-12.031, -4.0761, -3.0034], [-12.031, -6.8848, -3.0033], [-10.9887, -3.2309, -0.6175], [-8.6452, -4.0666, -4.0975], [-1.1293, -7.7215, 7.7973], [-8.6452, -6.8944, -4.0974], [-7.7275, -3.2708, -1.7161], [-4.4066, -7.7147, 8.8933], [-9.7409, -5.4804, -1.9789], [-0.0754, -9.1411, 5.163], [-3.3385, -9.1466, 6.7442], [-6.5466, -5.4805, -0.4949], [-5.5269, -4.0763, -3.0329], [-5.5269, -6.8844, -3.0331], [-4.4345, -3.2444, -0.6448], [-15.3467, -4.0707, -4.1231], [-7.7079, -7.73, 7.78], [-15.3468, -6.8903, -4.1231], [-14.2909, -3.2435, -1.7445], [2.1564, -7.7238, 8.8892], [-3.2567, -5.4803, -1.9902], [-6.6322, -9.1447, 5.1686], [3.2185, -9.1463, 6.7492], [-6.5191, -5.4805, 4.3795], [-5.4755, -4.068, 1.7299], [-5.4756, -6.8929, 1.7299], [-4.418, -3.2489, 4.1193], [-2.1806, -4.0686, 0.6312], [-7.725, -7.7162, -6.5316], [-2.1805, -6.8924, 0.6312], [-1.128, -3.2473, 3.0145], [-10.956, -7.7039, -5.3926], [-3.2415, -5.4804, 2.7762], [-0.0611, -1.8256, 0.4013], [-3.3636, -1.8382, 1.9756], [-13.0998, -12.7877, -0.4042], [-12.0414, -11.3708, -3.0239], [-5.4579, -6.8974, 6.511], [-10.9902, -10.5535, -0.6415], [-8.7485, -11.3727, -4.1292], [-7.7275, -7.6905, -1.7159], [-2.1651, -6.8953, 5.4055], [-7.7127, -10.5465, -1.7374], [-10.9888, -7.7301, -0.6174], [-9.8167, -12.7878, -1.9813], [-6.6587, -9.127, -4.3718], [-9.9219, -9.1217, -2.7907], [-13.0685, -5.4805, -5.1465], [-5.4564, -11.3732, 1.7512], [-12.0399, -6.895, -7.7837], [-4.3726, -10.5643, 4.1423], [-2.1835, -11.3741, 0.6162], [-1.1281, -7.7136, 3.0144], [-8.767, -6.8941, -8.9187], [-1.1416, -10.552, 3.0033], [-4.418, -7.7119, 4.1192], [-9.8089, -5.4804, -6.7558], [-0.0611, -9.1353, 0.4013], [-3.3635, -9.1228, 1.9757], [0.0561, -5.4805, 4.3608], [1.1218, -4.0686, 1.7433], [1.1218, -6.8923, 1.7434], [2.1703, -3.2452, 4.1219], [-8.7147, -4.0813, 0.6165], [-14.2895, -7.7188, -6.5027], [-8.7148, -6.8796, 0.6166], [-7.7018, -3.2373, 3.0273], [-4.4143, -7.7306, -5.3994], [-9.8231, -5.4804, 2.7758], [-6.6389, -1.8047, 0.4175], [-9.9397, -1.8259, 1.9864], [-6.5196, -12.7876, -0.3997], [-5.4719, -11.365, -3.0275], [1.1115, -6.903, 6.5074], [-4.4271, -10.5444, -0.6456], [-15.3388, -11.3744, -4.1273], [-14.2909, -7.7175, -1.7445], [-8.7553, -6.8939, 5.4075], [-14.2913, -10.5383, -1.7548], [-4.4345, -7.7165, -0.6449], [-3.2478, -12.7878, -1.9856], [-13.2157, -9.1235, -4.3663], [-3.3648, -9.1219, -2.7857], [-6.5145, -5.4804, -5.2769], [1.1276, -11.3679, 1.7423], [-5.4557, -6.9003, -7.7926], [2.1691, -10.5376, 4.1355], [-8.7491, -11.3834, 0.656], [-7.7018, -7.7236, 3.0273], [-15.3325, -6.8849, -8.8789], [-7.706, -10.5494, 3.0322], [2.1702, -7.7158, 4.122], [-16.4089, -5.4805, -6.7324], [-6.6391, -9.1562, 0.4177], [-9.9397, -9.1352, 1.9867], [-10.6513, -5.4805, -4.44], [-12.2989, -1.8344, -2.1094], [-9.0136, -1.8105, -0.248], [-14.0229, -5.4805, -2.6588], [-4.1961, -5.4804, -4.4707], [-5.7438, -1.8398, -2.118], [-2.4381, -1.8269, -0.2725], [-0.8604, -5.4804, 2.1006], [-4.1619, -5.4805, 0.26], [-12.3044, -9.124, -6.8614], [-9.0193, -9.1456, -5.054], [-0.8611, -5.4804, 6.886], [-4.1445, -5.4804, 5.0407], [-12.2988, -9.1265, -2.1094], [-9.014, -9.1506, -0.2476], [-0.8576, -12.7878, 2.0455], [-4.1554, -12.7877, 0.2695], [-5.7209, -9.1442, 2.6734], [-2.436, -9.1225, 4.4808], [-7.4476, -5.4805, 2.1496], [-10.7238, -5.4805, 0.2596], [-5.7357, -9.131, -6.8746], [-15.5998, -9.1343, -5.0356], [-7.4439, -5.4805, 6.8873], [2.4283, -5.4805, 5.0428], [-5.7435, -9.1209, -2.1181], [-2.4381, -9.134, -0.2725], [-7.4365, -12.7878, 2.1483], [-10.7287, -12.7878, 0.2779], [0.8477, -9.1372, 2.6603], [-9.0164, -9.134, 4.4993]]}}}, {"form": 2, "energy, eV": {"r²SCAN": 1.59, "PBEsol": 1.61, "RPBE": 1.42}, "in r²SCAN": {"parts": [{"part": "Al vacancy", "site's multiplicity and symmetry": "8, 1"}, "Al on Ni's site"], "the parts' distances from each other, from an antisite's lattice site": [2.43]}}, {"form": 3, "energy, eV": {"r²SCAN": 1.81, "PBEsol": 1.76, "RPBE": 1.59}, "in r²SCAN": {"parts": ["Ni vacancy", "Al on Ni's site", {"part": "Ni on Al's site", "site's multiplicity and symmetry": "8, 1"}], "the parts' distances from each other, from an antisite's lattice site": [4.07, 2.43, 2.46]}}, {"form": 4, "energy, eV": {"r²SCAN": 1.98, "PBEsol": 1.93, "RPBE": 1.72}, "in r²SCAN": {"parts": ["Ni vacancy", "Al on Ni's site", {"part": "Ni on Al's site", "site's multiplicity and symmetry": "8, 1"}], "the parts' distances from each other, from an antisite's lattice site": [4.07, 2.46, 2.43], "other atoms far off any site, with that distance": [["Ni", 0.69]]}}, {"form": 5, "energy, eV": {"r²SCAN": 2.01, "PBEsol": 1.96, "RPBE": 1.78}, "in r²SCAN": {"parts": ["Ni vacancy", "Al on Ni's site", {"part": "Ni on Al's site", "site's multiplicity and symmetry": "8, 1"}], "the parts' distances from each other, from an antisite's lattice site": [3.78, 2.43, 2.46]}}, {"form": 6, "energy, eV": {"r²SCAN": 2.16, "PBEsol": 2.09, "RPBE": 1.89}, "in r²SCAN": {"parts": ["Ni vacancy", "Al on Ni's site", {"part": "Ni on Al's site", "site's multiplicity and symmetry": "8, 1"}], "the parts' distances from each other, from an antisite's lattice site": [3.78, 2.46, 2.43]}}, {"form": 7, "energy, eV": {"r²SCAN": 2.51, "PBEsol": 2.46, "RPBE": 2.25}, "in r²SCAN": {"parts": [{"part": "Al vacancy", "site's multiplicity and symmetry": "8, 1"}, "Al on Ni's site", "Al on Ni's site", {"part": "Ni on Al's site", "site's multiplicity and symmetry": "8, 1"}], "the parts' distances from each other, from an antisite's lattice site": [2.46, 2.43, 2.83, 3.78, 2.46, 2.43]}}], "hops, with energies likewise": [{"hop": 1, "from form": 1, "to form": 2, "moves": ["Al goes 2.13 Å, from Al's site to Ni's site"], "saddle, eV": {"r²SCAN": 1.67, "PBEsol": 1.64, "RPBE": 1.47}}, {"hop": 2, "from form": 4, "to form": 1, "moves": ["Al goes 2.16 Å, from Ni's site to Al's site", "Ni goes 1.98 Å, from Al's site to Ni's site"], "saddle, eV": {"r²SCAN": 2.37, "PBEsol": 2.26, "RPBE": 2.03}, "r²SCAN Vineyard prefactor from form 1, THz": 29.0}, {"hop": 3, "from form": 1, "to form": 3, "moves": ["Ni goes 2.25 Å, from Ni's site to Al's site", "Al goes 2.19 Å, from Al's site to Ni's site"], "saddle, eV": {"r²SCAN": 2.39, "PBEsol": 2.25, "RPBE": 2.05}, "r²SCAN Vineyard prefactor from form 1, THz": 41.0}, {"hop": 4, "from form": 3, "to form": 4, "moves": ["Al goes 2.21 Å, from Ni's site to Al's site", "Al goes 1.94 Å along about ⟨21-1⟩, from Al's site to Ni's site"], "saddle, eV": {"r²SCAN": 2.4, "PBEsol": 2.28, "RPBE": 2.06}, "r²SCAN Vineyard prefactor from form 1, THz": 31.0}, {"hop": 5, "from form": 5, "to form": 1, "moves": ["Ni goes 2.14 Å, from Al's site to Ni's site", "Al goes 2.12 Å, from Ni's site to Al's site"], "saddle, eV": {"r²SCAN": 2.45, "PBEsol": 2.36, "RPBE": 2.13}}, {"hop": 6, "from form": 7, "to form": 5, "moves": ["Al goes 1.8 Å, from Ni's site to Al's site"], "saddle, eV": {"r²SCAN": 2.62, "PBEsol": 2.52, "RPBE": 2.31}, "r²SCAN Vineyard prefactor from form 1, THz": 58.0}, {"hop": 7, "from form": 6, "to form": 7, "moves": ["Al goes 1.72 Å along about ⟨1-10⟩, from Al's site to Ni's site"], "saddle, eV": {"r²SCAN": 2.64, "PBEsol": 2.52, "RPBE": 2.31}, "r²SCAN Vineyard prefactor from form 1, THz": 38.0}, {"hop": 8, "from form": 6, "to form": 1, "moves": ["Al goes 2.35 Å, from Ni's site to Al's site", "Ni goes 2.34 Å, from Al's site to Ni's site"], "saddle, eV": {"r²SCAN": 2.72, "PBEsol": 2.62, "RPBE": 2.38}, "r²SCAN Vineyard prefactor from form 1, THz": 68.0}, {"hop": 9, "from form": 1, "to form": 1, "moves": ["Ni goes 4.37 Å along about ⟨101⟩, from Ni's site to Ni's site"], "saddle, eV": {"r²SCAN": 2.85, "PBEsol": 2.73, "RPBE": 2.47}, "r²SCAN Vineyard prefactor from form 1, THz": 31.0}], "directions": {"along a": {"the hops in one period of r²SCAN's route, each in some orientation and sense": [8, 5, 6, 7, 8, 5, 6, 7], "limiting hop": {"r²SCAN": 8, "PBEsol": 8, "RPBE": 8}, "migration barrier, eV": {"r²SCAN": 2.72, "PBEsol": 2.62, "RPBE": 2.38, "spread": "0.34 eV, or 13% of their mean size"}, "activation energy, with its formation, eV": {"r²SCAN": 3.84, "PBEsol": 3.68, "RPBE": 3.36, "spread": "0.48 eV, or 13% of their mean size"}, "r²SCAN migration volume": 7.2, "rates": {"r²SCAN unstable mode, i THz": 3.2, "r²SCAN Vineyard prefactor from form 1, in the fixed cell, THz": 68.0, "prefactor with thermal expansion, as used, THz": 840.0, "log10 of the passages over one such saddle each way, per second, over the number of defects in the lowest form": {"100 °C": {"r²SCAN": -21.8, "PBEsol": -20.5, "RPBE": -17.3, "spread": 4.5}, "300 °C": {"r²SCAN": -9.0, "PBEsol": -8.2, "RPBE": -6.0, "spread": 3.0}, "400 °C": {"r²SCAN": -5.4, "PBEsol": -4.7, "RPBE": -2.9, "spread": 2.5}}}, "log10 of the defect's own diffusion coefficient at 300 °C, in cm²/s": {"r²SCAN": -23.8, "PBEsol": -22.9, "RPBE": -20.8}, "limiting saddle, in r²SCAN": {"moving atoms": [{"element": "Al", "off the straight line": 0.08, "neighbours": {"Al": "1 at 2.49, 1 at 2.51, 1 at 2.61, 1 at 2.64, 1 at 2.67, 1 at 2.82, 1 at 2.85, 1 at 2.88", "Ni": "1 at 2.50"}}, {"element": "Ni", "off the straight line": 0.21, "neighbours": {"Al": "1 at 2.35, 1 at 2.37, 1 at 2.44, 1 at 2.46, 1 at 2.50, 1 at 2.61, 1 at 2.93"}}], "structure": {"elements, in order": "Al96Ni31", "positions": [[-13.1026, -5.4746, -0.4014], [-12.0129, -4.0331, -3.0583], [-11.9624, -6.9008, -3.0792], [-11.0624, -3.212, -0.5579], [-7.6613, -5.1571, -3.0623], [-1.1373, -7.7116, 7.7762], [-8.8943, -6.9971, -4.1908], [-7.5561, -3.116, -1.6064], [-4.3817, -7.7034, 8.8407], [-9.939, -5.4923, -1.8235], [-0.0726, -9.1524, 5.1756], [-3.3376, -9.4392, 6.6852], [-6.555, -5.5027, -0.4216], [-5.305, -3.9615, -3.084], [-5.4262, -6.8793, -3.0345], [-4.4281, -3.2167, -0.6326], [-15.3069, -4.046, -4.1314], [-7.7099, -7.7053, 7.7973], [-15.3114, -6.8966, -4.1342], [-14.2563, -3.2407, -1.7383], [2.1883, -7.6835, 8.8989], [-3.1782, -5.4716, -1.9967], [-6.6353, -9.1298, 5.1757], [3.279, -9.1158, 6.7548], [-6.5314, -5.4807, 4.3715], [-5.477, -4.0801, 1.7193], [-5.4496, -6.8816, 1.734], [-4.453, -3.2697, 4.1114], [-2.1769, -4.0701, 0.6205], [-7.7373, -7.7486, -6.5675], [-2.1778, -6.8912, 0.6328], [-1.1373, -3.2472, 3.0215], [-11.0846, -7.7381, -5.449], [-3.2278, -5.4757, 2.7866], [-0.0692, -1.7963, 0.4099], [-3.3807, -1.8786, 1.9583], [-13.1164, -12.7856, -0.3995], [-12.0464, -11.3762, -3.0171], [-5.4676, -6.8925, 6.5082], [-11.0078, -10.5521, -0.6308], [-8.7684, -11.3694, -4.1352], [-7.7303, -7.7004, -1.7792], [-2.1837, -6.9127, 5.4051], [-7.7143, -10.5468, -1.7487], [-11.036, -7.7253, -0.6133], [-9.8269, -12.7705, -1.9874], [-6.6802, -9.0745, -4.3788], [-9.9515, -9.1384, -2.7862], [-13.0475, -5.485, -5.1742], [-5.427, -11.3576, 1.7519], [-11.9901, -6.8528, -7.7463], [-4.3944, -10.4961, 4.0937], [-2.1758, -11.3496, 0.6871], [-1.1291, -7.7342, 3.0232], [-8.7729, -6.8706, -8.8985], [-1.1923, -10.6608, 3.1999], [-4.4212, -7.7159, 4.1221], [-9.8189, -5.4681, -6.6049], [-0.0844, -9.1444, 0.421], [-3.3267, -9.1038, 1.9805], [0.0353, -5.4845, 4.3653], [1.0973, -4.0682, 1.7872], [1.0984, -6.8992, 1.7698], [2.1608, -3.2259, 4.1396], [-8.7423, -4.0676, 0.6188], [-14.2923, -7.7269, -6.5347], [-8.7396, -6.8903, 0.6113], [-7.719, -3.2559, 3.014], [-4.3778, -7.7182, -5.4332], [-9.8134, -5.4822, 2.7839], [-6.6455, -1.708, 0.4395], [-9.9437, -1.8361, 1.9685], [-6.5196, -12.7951, -0.3886], [-5.4756, -11.3552, -3.0292], [1.1249, -6.8653, 6.5127], [-4.4099, -10.5279, -0.6524], [-15.3406, -11.3673, -4.1303], [-14.2523, -7.7048, -1.7462], [-8.7568, -6.8851, 5.4083], [-14.3059, -10.5549, -1.7281], [-4.4258, -7.7193, -0.6472], [-3.2335, -12.7527, -1.9882], [-13.2391, -9.1547, -4.357], [-3.3457, -9.1168, -2.7821], [-6.3474, -5.5774, -5.3478], [1.079, -11.3629, 1.7341], [-5.4482, -6.9102, -7.8223], [2.2163, -10.5422, 4.0683], [-8.7515, -11.372, 0.6387], [-7.6959, -7.7086, 3.0172], [-15.3464, -6.884, -8.8962], [-7.6934, -10.534, 3.0081], [2.1648, -7.7276, 4.1379], [-16.3997, -5.4721, -6.7672], [-6.6517, -9.1319, 0.3889], [-9.937, -9.1098, 1.9673], [-9.9066, -4.7847, -4.086], [-12.3043, -1.8083, -2.0952], [-9.0325, -1.8233, -0.2774], [-13.9437, -5.4802, -2.7089], [-4.0927, -5.4791, -4.4932], [-5.6744, -1.771, -2.116], [-2.4316, -1.8205, -0.2684], [-0.8715, -5.4779, 2.1009], [-4.1668, -5.4745, 0.213], [-12.331, -9.1652, -6.9085], [-9.0711, -9.1545, -5.0895], [-0.8715, -5.4821, 6.8767], [-4.1526, -5.4909, 5.0401], [-12.3196, -9.1478, -2.0986], [-9.0271, -9.1356, -0.2769], [-0.8674, -12.803, 2.0964], [-4.1445, -12.7604, 0.256], [-5.7213, -9.1117, 2.6257], [-2.4394, -9.1105, 4.4907], [-7.4451, -5.4852, 2.1142], [-10.7482, -5.4714, 0.3556], [-5.7339, -9.133, -6.8708], [-15.5935, -9.1307, -5.0457], [-7.4472, -5.4696, 6.8811], [2.4217, -5.468, 5.0263], [-5.7474, -9.106, -2.1325], [-2.432, -9.1199, -0.2784], [-7.4253, -12.7787, 2.1265], [-10.7329, -12.778, 0.2766], [0.8485, -9.1394, 2.6581], [-8.9949, -9.1234, 4.4798]]}}}, "along b": {"the hops in one period of r²SCAN's route, each in some orientation and sense": [4, 2, 3, 4, 2, 3], "limiting hop": {"r²SCAN": 4, "PBEsol": 4, "RPBE": 4}, "migration barrier, eV": {"r²SCAN": 2.4, "PBEsol": 2.28, "RPBE": 2.06, "spread": "0.34 eV, or 15% of their mean size"}, "activation energy, with its formation, eV": {"r²SCAN": 3.53, "PBEsol": 3.34, "RPBE": 3.04, "spread": "0.49 eV, or 15% of their mean size"}, "r²SCAN migration volume": 6.0, "rates": {"r²SCAN unstable mode, i THz": 2.9, "r²SCAN Vineyard prefactor from form 1, in the fixed cell, THz": 31.0, "prefactor with thermal expansion, as used, THz": 250.0, "log10 of the passages over one such saddle each way, per second, over the number of defects in the lowest form": {"100 °C": {"r²SCAN": -18.1, "PBEsol": -16.4, "RPBE": -13.5, "spread": 4.6}, "300 °C": {"r²SCAN": -6.7, "PBEsol": -5.7, "RPBE": -3.7, "spread": 3.0}, "400 °C": {"r²SCAN": -3.6, "PBEsol": -2.7, "RPBE": -1.0, "spread": 2.6}}}, "log10 of the defect's own diffusion coefficient at 300 °C, in cm²/s": {"r²SCAN": -21.7, "PBEsol": -20.6, "RPBE": -18.7}, "limiting saddle, in r²SCAN": {"moving atoms": [{"element": "Al", "off the straight line": 0.16, "neighbours": {"Ni": "1 at 2.42", "Al": "1 at 2.55, 1 at 2.57, 1 at 2.70, 1 at 2.73, 1 at 2.81"}}, {"element": "Al", "off the straight line": 0.28, "neighbours": {"Ni": "1 at 2.33", "Al": "2 at 2.55, 1 at 2.58, 1 at 2.63, 1 at 2.65, 1 at 2.67, 1 at 2.70, 1 at 2.75"}}], "structure": {"elements, in order": "Al96Ni31", "positions": [[-13.1022, -5.4977, -0.4067], [-12.0667, -4.0795, -3.0244], [-12.094, -6.9091, -3.0303], [-10.9709, -3.2432, -0.6308], [-8.8116, -4.0839, -4.2375], [-1.3469, -7.5382, 7.8513], [-8.6529, -6.8563, -4.1095], [-6.0498, -1.9591, -2.0633], [-4.3674, -7.725, 8.8643], [-9.8731, -5.5053, -2.029], [-0.0876, -9.3194, 5.0039], [-3.2525, -9.2184, 6.771], [-6.4729, -5.7206, -0.2062], [-7.4416, -4.275, -2.0714], [-5.5842, -6.7276, -3.024], [-4.4626, -3.3546, -0.634], [-15.3295, -4.1016, -4.1503], [-7.7242, -7.7528, 7.7637], [-15.3486, -6.9208, -4.1137], [-14.2813, -3.2577, -1.7448], [2.1696, -7.7287, 8.8804], [-3.3549, -5.3958, -2.0372], [-6.6575, -9.1427, 5.1886], [3.1838, -9.2963, 6.7417], [-6.5238, -5.5018, 4.381], [-5.4468, -4.0816, 1.7803], [-5.3967, -6.9225, 1.8528], [-4.4063, -3.2438, 4.1481], [-2.169, -4.07, 0.6311], [-7.7018, -7.6957, -6.5165], [-2.1562, -6.9154, 0.6413], [-1.1208, -3.2301, 3.0089], [-10.9672, -7.7209, -5.3918], [-3.2047, -5.4863, 2.8084], [-0.0633, -1.8265, 0.3781], [-3.3636, -1.8388, 1.978], [-13.1065, -12.7977, -0.404], [-12.0656, -11.386, -3.0202], [-5.4631, -6.9008, 6.5272], [-11.0051, -10.5579, -0.6363], [-8.7458, -11.3499, -4.1397], [-7.7643, -7.6626, -1.7158], [-2.1583, -6.896, 5.3822], [-7.7019, -10.514, -1.731], [-11.0218, -7.7315, -0.6306], [-9.8495, -12.7474, -2.0047], [-6.6653, -9.0996, -4.3629], [-9.9342, -9.1138, -2.7946], [-13.1028, -5.4951, -5.1681], [-5.4778, -11.3715, 1.725], [-12.0443, -6.9179, -7.785], [-4.4548, -10.5723, 4.119], [-2.2049, -11.405, 0.5867], [-1.1287, -7.7179, 3.0133], [-8.7673, -6.9077, -8.9175], [-1.1938, -10.5449, 2.9009], [-4.4235, -7.7473, 4.1856], [-9.8326, -5.4899, -6.7779], [-0.0737, -9.1458, 0.3939], [-3.3892, -9.1266, 1.9723], [0.0425, -5.4459, 4.3448], [1.1148, -4.0648, 1.7295], [1.1278, -6.9, 1.7513], [2.1532, -3.2396, 4.1082], [-8.6273, -4.1237, 0.4689], [-14.288, -7.7309, -6.4908], [-8.7924, -6.9234, 0.6766], [-7.7227, -3.2649, 2.9925], [-4.4191, -7.747, -5.3914], [-9.8198, -5.4344, 2.7644], [-6.6803, -1.85, 0.5337], [-9.9289, -1.8585, 1.9555], [-6.5463, -12.7883, -0.4003], [-5.4792, -11.3262, -3.0428], [1.0469, -6.8755, 6.4909], [-4.4618, -10.5306, -0.6508], [-15.3472, -11.3868, -4.1429], [-14.3144, -7.7339, -1.7415], [-8.7825, -6.9021, 5.3958], [-14.3103, -10.5553, -1.7597], [-4.4107, -7.698, -0.6578], [-3.2795, -12.7649, -2.0], [-13.2379, -9.1625, -4.3717], [-3.3747, -9.1403, -2.8018], [-6.4893, -5.3018, -5.1789], [1.1347, -11.3865, 1.77], [-5.4446, -6.8982, -7.7929], [2.1656, -10.5592, 4.2163], [-8.7581, -11.3817, 0.6484], [-7.7148, -7.7419, 3.0303], [-15.3728, -6.9028, -8.81], [-7.71, -10.5574, 3.0331], [2.1367, -7.7361, 4.1482], [-16.3912, -5.4537, -6.7287], [-6.6516, -9.0933, 0.42], [-9.9463, -9.1809, 2.0106], [-10.7286, -5.5089, -4.4838], [-12.2945, -1.8389, -2.1082], [-8.9657, -1.8443, -0.2923], [-14.0618, -5.4903, -2.6438], [-4.1429, -5.5421, -4.5351], [-5.258, -3.9092, -3.0588], [-2.4726, -1.8459, -0.3046], [-0.855, -5.4803, 2.0943], [-4.1144, -5.519, 0.3351], [-12.306, -9.1422, -6.8112], [-9.0132, -9.1216, -5.0538], [-0.8745, -5.4356, 6.8631], [-4.1501, -5.4795, 5.0465], [-12.3161, -9.1443, -2.1149], [-9.0355, -9.1482, -0.2547], [-0.8598, -12.7959, 2.0675], [-4.1728, -12.7964, 0.2607], [-5.7375, -9.1508, 2.677], [-2.4587, -9.1445, 4.4641], [-7.4402, -5.5104, 2.1458], [-10.7258, -5.4856, 0.2667], [-5.7331, -9.1198, -6.9001], [-15.6058, -9.1608, -5.0538], [-7.4694, -5.5055, 6.881], [2.4093, -5.4802, 5.0358], [-5.7484, -9.0579, -2.1304], [-2.4537, -9.148, -0.276], [-7.4358, -12.7937, 2.1308], [-10.7404, -12.7923, 0.2754], [0.8464, -9.1513, 2.6432], [-9.0206, -9.1358, 4.5098]]}}}, "along c": {"the hops in one period of r²SCAN's route, each in some orientation and sense": [8, 3, 4, 2, 5, 6, 7, 8, 3, 4, 2, 5, 6, 7], "limiting hop": {"r²SCAN": 8, "PBEsol": 8, "RPBE": 8}, "energies and rates": "the same as along a", "log10 of the defect's own diffusion coefficient at 300 °C, in cm²/s": {"r²SCAN": -24.1, "PBEsol": -23.2, "RPBE": -21.1}}}, "for reference, copper's vacancy, calculated alike": {"migration barrier, eV": {"r²SCAN": 0.81, "PBEsol": 0.82, "RPBE": 0.69}, "activation energy, with its formation, eV": {"r²SCAN": 1.96, "PBEsol": 2.07, "RPBE": 1.68}}, "run_times": ["r²SCAN relaxation of the crystal, and its stresses in each functional, in our DFT code (16 atoms): 195 s on 16 vCPUs (AMD EPYC).", "r²SCAN relaxation in our DFT code (128 atoms): 8 s on one H200.", "r²SCAN single point, with a search for lower electronic states, in our DFT code (128 atoms): 19 s on one H200.", "PBEsol single point, with a search for lower electronic states, in our DFT code (128 atoms): 12 s on one H200.", "RPBE single point, with a search for lower electronic states, in our DFT code (128 atoms): 12 s on one H200.", "r²SCAN vibrations in our DFT code, 2 runs (128 atoms): 22 to 23 s each on one H200.", "search for forms and paths on a learned potential (127 atoms): 4,550 s on 16 vCPUs (AMD EPYC).", "r²SCAN single points on proposed structures in our DFT code, 8 runs (127 atoms): 14 to 28 s each on one H100.", "r²SCAN relaxation in our DFT code (127 atoms): 38 s on 16 vCPUs (AMD EPYC).", "r²SCAN relaxation in our DFT code, 7 runs (127 atoms): 9 to 11 s each on one H100.", "r²SCAN climbing-image elastic band in our DFT code, 10 runs (127 atoms): 18 to 31 s each on one H100.", "r²SCAN single point, with a search for lower electronic states, in our DFT code (127 atoms): 232 s on 16 vCPUs (AMD EPYC).", "PBEsol single point, with a search for lower electronic states, in our DFT code (127 atoms): 293 s on 16 vCPUs (Intel Xeon).", "RPBE single point, with a search for lower electronic states, in our DFT code (127 atoms): 109 s on 16 vCPUs (AMD EPYC).", "r²SCAN single point, with a search for lower electronic states, in our DFT code, 15 runs (127 atoms): 20 to 31 s each on one H100.", "PBEsol single point, with a search for lower electronic states, in our DFT code, 15 runs (127 atoms): 13 to 22 s each on one H100.", "RPBE single point, with a search for lower electronic states, in our DFT code, 15 runs (127 atoms): 13 to 23 s each on one H100.", "r²SCAN vibrations, for some of the atoms, in our DFT code, 13 runs (127 atoms): 2,547 to 11,493 s each on 16 vCPUs (AMD EPYC, Intel Xeon).", "r²SCAN vibrations, for some of the atoms, in our DFT code, 16 runs (127 atoms): 94 to 127 s each on one H100."]}